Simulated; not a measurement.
{"formula": "RaSr3F8", "space_group": "Pm-3m", "property": "effective masses", "method": {"name": "r²SCAN without spin–orbit coupling or phonons, as the bare bands' conductivity masses, averaged over each edge's carriers at 300 K", "program": "The DFT code and BoltzTraP2 26.3.1", "known_error": "In our tests against HSE06 with spin–orbit coupling, r²SCAN's mean masses were 8% off for the electrons of 12 semiconductors and 13% off for the holes of nine, which were mostly too light."}, "notes": ["The distance to the next band is the least at one k-point, among the states within 0.1 eV of the edge.", "Spin–orbit coupling on its heavy atoms can change the masses markedly.", "The remaining notes are on the crystal's structure and ground state.", "Nearly all the compounds of Ra from which the hull is built are copies of like elements' compounds, so a missing competing phase is likelier than usual.", "The gap of a halide in r²SCAN is typically 25 to 35% too narrow, by our tests.", "With spin–orbit coupling a gap in r²SCAN is usually too narrow, so it needn't be nearer the real one than the gap without."], "values": {"electron_mass_mₑ": 0.53, "electron_density_of_states_mass_mₑ": 0.52, "effective_density_of_conduction_states_at_300_K_per_cm3": 9.5e+18, "conduction_bottom_at": "Γ", "distance_to_the_next_conduction_band_eV": 0.79, "hole_mass_mₑ": 2.8, "hole_density_of_states_mass_mₑ": 5.7, "effective_density_of_valence_states_at_300_K_per_cm3": 3.4e+20, "valence_top_at": "M", "distance_to_the_next_valence_band_eV": 0.23}, "structure": {"cell": {"a": 5.947}, "sites": [["Ra", "1a", 0, 0, 0], ["Sr", "3c", 0, 0.5, 0.5], ["F", "8g", 0.2607, 0.2607, 0.2607]], "relaxed_in": "r²SCAN", "starting_structure": "a guess, made by putting other elements into another crystal's structure, with its cell estimated from like compounds, by learned potentials and a fit to DFT's volumes"}, "ground_state": {"method": "r²SCAN", "program": "dft", "energy_above_hull_meV_per_atom": 29, "magnetic_order": "none"}, "run_times": {"this_property": ["r²SCAN single point with band energies (12 atoms, 54 k-points, bands at 19 k-points): 10 s on 4 vCPUs (Intel Xeon).", "r²SCAN single point with band energies, 4 runs (12 atoms, 54 k-points): from 9 s (bands at 106 k-points) to 34 s (bands at 320 k-points) on 16 vCPUs, summing to 65 s.", "BoltzTraP2, band interpolation and Boltzmann transport (12 atoms, 7 bands, 213 irreducible k-points): 4 s on 4 vCPUs (Intel Xeon).", "Together these used 18 vCPU-minutes."]}}